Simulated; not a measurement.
{"subject": "Segregation of Ge to the Σ5 (210)[001] symmetric tilt boundary of Mo (bcc)", "series": ["Guests at the Σ5 (210)[001] symmetric tilt boundary of Mo (bcc), in which the guest changes", "Ge at the grain boundaries of Mo (bcc), in which the boundary changes", "Ge at the Σ5 (210)[001] symmetric tilt boundary of bcc metals, in which the host changes"], "method": "Plane-wave PAW r²SCAN, at a cutoff of 450 eV, with no spin–orbit coupling, zero-point energy or entropy. The periodic cell has 146 sites and one guest for every 0.89 nm² of the boundary, 7.0 Å from its images. Its size is fixed, and its second boundary, whose atoms are held, is 13.1 Å away. The learned potential PET-MAD proposed forms at the boundary from 38 starts. r²SCAN relaxed 8 of those forms, mostly the likeliest to be lowest. The perfect crystal, in a cell of 128 sites, was searched likewise. The starts had the guest both on sites and in holes, and an atom that it replaces goes to the perfect crystal. A guest beside a vacancy wasn't tried, and a large one may lie lower there. Relaxations ran to 0.015 eV/Å, looser than the program's default, on 4 k-points with a Gaussian smearing of 0.25 eV. Each energy is a single point on 24 k-points, at a smearing of 0.15 eV, with a search for lower electronic states, extrapolated to no smearing. In those the program solves a few k-points and interpolates to the rest, which isn't its default, and the search's trials take a coarser mesh. The other cells' meshes are about as dense. The other methods are such single points on r²SCAN's lowest structures, scaled to their own volume of Mo: PBEsol (300 eV, lengths × 0.9932) and RPBE (300 eV, lengths × 1.008). Neighbours are an element's atoms up to 1.25 times as far as its nearest. A segregation energy is a form's energy less that of the guest's lowest form in the perfect crystal, so a negative one means that the boundary binds it. Whether the guest would dissolve or precipitate isn't tested.", "known_errors": "In our tests on 14 cases in metals, twice the area moved the lowest segregation energy by 0.04 eV on average (6% of the mean size, and at most 0.20 eV), and the change in the work of separation by 0.05 eV on average (5% of the mean size, and at most 0.39 eV). Harder searches on other potentials found a form over 0.05 eV lower, in the bulk or at the boundary, in none of 40 random cases, and on the faces in 1 of 40.", "lab_check": "This sort missed its lab check, of segregation energies in metals. Differences between guests' enthalpies in one metal were off by 0.43 eV, or 139% of their measured size. The median of three of our higher-energy boundaries stood for a polycrystal. Ours is the lowest site's energy at 0 K, while a measurement is made hot, and averages over many sites.", "clean_boundary": {"method": "r²SCAN", "crystal": "bcc", "sigma": 5, "disorientation_deg": 36.87, "energy_J_m2": 2.16, "excess_volume_A": 0.24, "work_of_separation_J_m2": 4.6, "roomiest_hole_radius_A": 2.07, "roomiest_hole_radius_in_the_bulk_A": 1.76, "repeat_in_coincidence_cells": 4, "found_by": "A search of 8,089 trials on interatomic potentials, ranked by the learned PET-MAD, varied the grains' slide, the boundary's number of atoms and its repeat, at the crystal's composition. r²SCAN relaxed the lowest candidates, and this is the lowest of those that ended soundly, or the simplest that ties with it. Another form lies within 3% of its energy."}, "in_the_perfect_crystal": [{"form": "in place of Mo", "r²SCAN": {"site_without_the_guest": {"neighbours": "14 Mo at a mean 2.91 Å", "Voronoi_volume_A3": 15.6}, "guest_to_neighbours_A": {"Mo": [2.75, 2.75, 2.75, 2.75, 2.76, 2.76, 2.76, 2.76, 3.12, 3.12, 3.12, 3.12, 3.12, 3.12]}, "guest_Voronoi_volume_A3": 15.9, "largest_move_of_the_host_A": 0.03, "guest_Bader_charge_e": -0.57}}], "at_the_boundary": [{"form": "in place of Mo, 0.3 Å from the plane", "such_places_per_nm2": 2.25, "r²SCAN": {"site_without_the_guest": {"neighbours": "9 Mo at a mean 2.73 Å", "Voronoi_volume_A3": 15.8}, "guest_off_that_site_A": 0.42, "guest_to_neighbours_A": {"Mo": [2.54, 2.56, 2.57, 2.57, 2.6, 2.72, 2.74, 2.76, 2.84, 2.98]}, "guest_Voronoi_volume_A3": 14.8, "largest_move_of_the_host_A": 0.22, "guest_Bader_charge_e": -0.69, "segregation_energy_eV": -1.11}}, {"form": "in place of Mo, 0.5 Å from the plane", "such_places_per_nm2": 2.25, "r²SCAN": {"site_without_the_guest": {"neighbours": "9 Mo at a mean 2.75 Å", "Voronoi_volume_A3": 16.4}, "guest_off_that_site_A": 0.68, "guest_to_neighbours_A": {"Mo": [2.55, 2.56, 2.57, 2.59, 2.59, 2.72, 2.73, 2.76, 2.83, 2.98]}, "guest_Voronoi_volume_A3": 14.8, "largest_move_of_the_host_A": 0.61, "guest_Bader_charge_e": -0.69, "segregation_energy_eV": -1.1}}, {"form": "in place of Mo, 0.5 Å from the plane", "such_places_per_nm2": 1.13, "r²SCAN": {"site_without_the_guest": {"neighbours": "8 Mo at a mean 2.70 Å", "Voronoi_volume_A3": 16.4}, "guest_off_that_site_A": 0.99, "guest_to_neighbours_A": {"Mo": [2.54, 2.57, 2.57, 2.58, 2.6, 2.71, 2.75, 2.77, 2.84, 2.98]}, "guest_Voronoi_volume_A3": 14.8, "largest_move_of_the_host_A": 0.84, "guest_Bader_charge_e": -0.69, "segregation_energy_eV": -1.07}}, {"form": "in place of Mo, 1.0 Å from the plane", "such_places_per_nm2": 2.25, "r²SCAN": {"site_without_the_guest": {"neighbours": "11 Mo at a mean 2.83 Å", "Voronoi_volume_A3": 16.0}, "guest_to_neighbours_A": {"Mo": [2.63, 2.64, 2.65, 2.66, 2.67, 2.71, 2.73, 2.87, 3.08, 3.17, 3.2]}, "guest_Voronoi_volume_A3": 15.9, "largest_move_of_the_host_A": 0.16, "guest_Bader_charge_e": -0.69, "segregation_energy_eV": -0.54}}, {"form": "in place of Mo, 2.5 Å from the plane (the tightest site)", "such_places_per_nm2": 2.25, "r²SCAN": {"site_without_the_guest": {"neighbours": "13 Mo at a mean 2.85 Å", "Voronoi_volume_A3": 15.2}, "guest_to_neighbours_A": {"Mo": [2.61, 2.62, 2.64, 2.65, 2.77, 2.77, 2.81, 2.81, 2.9, 3.03, 3.09, 3.12]}, "guest_Voronoi_volume_A3": 15.3, "largest_move_of_the_host_A": 0.16, "guest_Bader_charge_e": -0.59, "segregation_energy_eV": -0.48}}, {"form": "in place of Mo, 2.4 Å from the plane", "such_places_per_nm2": 2.25, "r²SCAN": {"site_without_the_guest": {"neighbours": "13 Mo at a mean 2.88 Å", "Voronoi_volume_A3": 15.8}, "guest_to_neighbours_A": {"Mo": [2.6, 2.63, 2.64, 2.64, 2.77, 2.78, 2.81, 2.82, 2.9, 3.01, 3.1, 3.12]}, "guest_Voronoi_volume_A3": 15.3, "largest_move_of_the_host_A": 0.79, "guest_Bader_charge_e": -0.59, "segregation_energy_eV": -0.44}}, {"form": "in place of Mo, 1.4 Å from the plane (the roomiest site)", "such_places_per_nm2": 2.25, "r²SCAN": {"site_without_the_guest": {"neighbours": "15 Mo at a mean 3.06 Å", "Voronoi_volume_A3": 18.1}, "guest_to_neighbours_A": {"Mo": [2.74, 2.76, 2.78, 2.81, 2.82, 2.89, 2.91, 3.06, 3.08, 3.28, 3.31, 3.31, 3.32, 3.38]}, "guest_Voronoi_volume_A3": 18.0, "largest_move_of_the_host_A": 0.38, "guest_Bader_charge_e": -0.53, "segregation_energy_eV": 0.01}}], "lowest_form": {"segregation_energy_eV": {"r²SCAN": -1.11, "PBEsol": -0.99, "RPBE": -1.01}, "agreement": "The methods agree on the sign. In r²SCAN, PBEsol and RPBE the boundary binds the guest. They span 0.12 eV, or 11% of the largest."}, "cohesion": {"method": "The cell is parted at the weakest cut that was found for the clean boundary (others may be as weak) by 13 Å of vacuum, with a dipole correction, and relaxed. The change in the work of separation is the guest's energy on the faces less that in its lowest form at the boundary (Rice and Wang's measure), so a positive one strengthens it and a negative one embrittles it. This is ideal brittle parting, with no plasticity, and it matters only as far as the guest gathers there. r²SCAN relaxed 4 of the potential's forms on the faces. Some places that would also draw an added Mo atom out of the perfect crystal aren't counted for an added guest.", "lab_check": "This sort passed its lab check, of the sign of a guest's effect on cohesion in metals. Most of those measurements are loose, and the size of the change is unchecked.", "with_the_guest_in_its_lowest_form_on_or_just_under_either_face": {"form": "added, 0.6 Å beyond the outermost plane of a face", "r²SCAN": {"guest_to_neighbours_A": {"Mo": [2.59, 2.59, 2.68, 2.7, 2.86, 3.1]}, "largest_move_of_the_host_A": 0.14, "guest_Bader_charge_e": -0.64, "change_in_work_function_eV": 0.18, "segregation_energy_eV": -2.38}, "change_in_work_of_separation_eV_per_guest": {"r²SCAN": -1.27, "PBEsol": -1.22, "RPBE": -1.21}, "at_this_coverage": {"r²SCAN": {"J_m2": -0.23, "percent_of_the_clean_work": -5.0}}, "agreement": "The methods agree on the sign. In r²SCAN, PBEsol and RPBE it lowers the work of separation of the boundary. They span 0.06 eV, or 5% of the largest."}, "with_the_guest_left_where_that_cut_finds_it": {"form": "in place of Mo, in the outermost plane of a face", "r²SCAN": {"site_without_the_guest": {"neighbours": "5 Mo at a mean 2.63 Å"}, "guest_to_neighbours_A": {"Mo": [2.62, 2.64, 2.68, 2.71, 2.93, 3.09, 3.09]}, "largest_move_of_the_host_A": 0.1, "guest_Bader_charge_e": -0.6, "change_in_work_function_eV": 0.14, "segregation_energy_eV": -2.34}, "change_in_work_of_separation_eV_per_guest": {"r²SCAN": -1.23, "PBEsol": -1.23, "RPBE": -1.17}, "at_this_coverage": {"r²SCAN": {"J_m2": -0.22, "percent_of_the_clean_work": -4.8}}, "agreement": "The methods agree on the sign. In r²SCAN, PBEsol and RPBE it lowers the work of this parting, which isn't the easiest. They span 0.06 eV, or 5% of the largest."}}, "structure": {"about": "The lowest form at the boundary, relaxed in r²SCAN, in Å, from the guest outwards. The boundary is normal to z.", "cell": [[12.603, 0.0, 0.0], [0.0, 7.045, 0.0], [0.0, 0.0, 26.192]], "atoms": "Ge 0.00 0.00 0.00; Mo 2.44 0.47 0.53; Mo -2.48 0.43 0.48; Mo 0.02 -2.03 1.57; Mo -1.53 0.66 -1.97; Mo 1.59 0.65 -1.94; Mo -1.53 -2.17 -0.54; Mo 1.59 -2.16 -0.54; Mo 0.01 0.78 2.65; Mo 0.03 2.70 -0.86; Mo 0.03 -1.50 -2.58; Mo -1.57 2.84 2.00; Mo 1.59 2.84 2.01; Mo -3.17 -2.01 1.55; Mo 3.20 -2.01 1.55; Mo -1.57 -1.34 3.54; Mo 1.60 -1.34 3.55; Mo 0.04 1.37 -3.96; Mo -3.10 -1.47 -2.56; Mo -3.15 2.75 -0.92; Mo 3.22 2.74 -0.91; Mo 3.17 -1.46 -2.55; Mo -3.17 0.76 2.92; Mo 3.19 0.77 2.95; Mo -1.54 3.43 -3.21; Mo 1.61 3.42 -3.19; Mo -1.54 -0.77 -4.68; Mo 1.62 -0.77 -4.66; Mo -4.63 0.67 -1.82; Mo 4.95 0.37 0.76; Mo -5.01 0.37 0.70; Mo 4.74 0.67 -1.78; Mo -4.67 -2.05 -0.52; Mo 4.74 -2.05 -0.51; Mo -3.12 1.38 -3.93; Mo 3.20 1.38 -3.91; Mo -1.54 1.46 4.91; Mo 1.57 1.47 4.92; Mo 0.01 -3.51 4.19; Mo 0.01 -0.66 5.60; Mo -4.70 2.82 1.99; Mo 4.73 2.83 2.00; Mo 0.04 -2.87 -5.34; Mo -4.73 -1.38 3.58; Mo 4.76 -1.37 3.59; Mo -3.14 -3.50 4.22; Mo 3.16 -3.50 4.23; Mo -3.14 -0.68 5.66; Mo 3.17 -0.68 5.68; Mo 1.61 2.08 -6.04; Mo -1.53 2.08 -6.07; Mo -4.68 -0.75 -4.62; Mo -4.69 3.46 -3.17; Mo 4.77 -0.75 -4.60; Mo 4.77 3.46 -3.15; Mo 0.04 -0.03 -6.77; Mo -6.29 -2.08 1.55; Mo -3.11 -2.86 -5.33; Mo 3.19 -2.86 -5.32; Mo -6.28 2.72 -0.89; Mo -6.26 -1.43 -2.53; Mo -4.71 1.46 4.97; Mo -6.29 0.76 3.00; Mo 4.74 1.45 4.98; Mo -1.56 -2.79 6.32; Mo 1.59 -2.78 6.33; Mo 0.01 2.15 7.02; Mo -3.11 -0.02 -6.75; Mo 3.19 -0.02 -6.74; Mo -6.26 1.39 -3.89; Mo -1.56 0.04 7.74; Mo -4.68 2.08 -6.01; Mo 1.62 -2.13 -7.45; Mo 1.59 0.04 7.76; Mo -1.53 -2.13 -7.47; Mo 4.77 2.08 -6.00; Mo -3.14 2.15 7.05; Mo 3.16 2.15 7.07; Mo -6.29 -3.50 4.26; Mo -4.72 -2.79 6.36; Mo 4.74 -2.79 6.37; Mo -6.29 -0.69 5.71; Mo 0.04 2.78 -8.18; Mo 0.01 -2.07 8.40; Mo -6.26 -2.85 -5.30; Mo -4.68 -2.12 -7.41; Mo 4.77 -2.12 -7.39; Mo 1.62 0.71 -8.88; Mo -1.53 0.72 -8.92; Mo -4.71 0.03 7.78; Mo 4.74 0.03 7.80; Mo -3.10 2.78 -8.16; Mo 3.19 2.79 -8.14; Mo -6.26 -0.01 -6.72; Mo -3.14 -2.07 8.44; Mo 3.16 -2.07 8.46; Mo 0.05 -1.42 -9.56; Mo -1.56 2.83 9.14; Mo 1.59 2.83 9.16; Mo -6.29 2.14 7.10; Mo 0.01 0.74 9.86; Mo -4.68 0.71 -8.86; Mo 4.77 0.71 -8.84; Mo -3.12 -1.42 -9.54; Mo 3.22 -1.41 -9.52; Mo -3.14 0.74 9.88; Mo 3.16 0.75 9.91; Mo -6.26 2.79 -8.11; Mo -4.73 2.83 9.19; Mo -1.55 -1.39 10.51; Mo 4.74 2.83 9.20; Mo 1.57 -1.38 10.53; Mo -6.29 -2.08 8.50; Mo 1.67 3.51 -10.22; Mo -1.55 -3.52 -10.31; Mo 0.02 1.51 -11.18; Mo -6.27 -1.42 -9.50; Mo 3.17 1.44 -11.11; Mo -4.70 -1.39 10.56; Mo -3.07 1.47 -11.15; Mo 0.01 3.51 11.12; Mo 4.73 -1.39 10.58; Mo 1.65 -0.75 -11.55; Mo -1.55 -0.78 -11.57; Mo -4.70 3.50 -10.13; Mo 4.77 3.49 -10.10; Mo -6.29 0.75 9.95; Mo -3.12 3.52 11.15; Mo 3.11 -3.51 11.23; Mo -1.58 1.42 12.10; Mo 1.62 1.44 12.13; Mo -4.72 -0.75 -11.55; Mo 4.78 -0.71 -11.54; Mo 0.01 -0.71 12.56; Mo -6.24 1.42 -11.08; Mo -3.10 -0.75 12.57; Mo 3.14 -0.75 12.57; Mo -4.75 1.47 12.17; Mo 1.14 -3.17 -12.72; Mo 4.76 1.51 12.20; Mo -1.42 -3.16 -12.87; Mo 3.64 -3.17 -12.45; Mo -6.28 -3.50 11.33; Mo -3.91 -3.25 -12.58; Mo -6.27 -0.78 12.60; Mo 6.21 -3.16 -12.29"}, "run_times": ["relaxations with the learned potential PET-MAD, which propose the guest's sites, 3 runs (128 to 146 atoms): 70 to 187 s each on 16 vCPUs (AMD EPYC, Intel Xeon).", "r²SCAN relaxation, 18 runs (128 to 146 atoms): 168 to 2,658 s each on 8 vCPUs (AMD EPYC, Intel Xeon).", "r²SCAN single point, with a search for lower electronic states, in the DFT code, 2 runs (128 atoms): 340 to 829 s each on 16 vCPUs (AMD EPYC, Intel Xeon).", "PBEsol stresses of the perfect crystal, for its lattice, in the DFT code (1 atoms): 5 s on 16 vCPUs (AMD EPYC).", "PBEsol single point, with a search for lower electronic states, in the DFT code, 4 runs (128 to 147 atoms): 27 to 30 s each on one H100.", "PBEsol single point, with a search for lower electronic states, in the DFT code (128 atoms): 144 s on 16 vCPUs (AMD EPYC).", "RPBE stresses of the perfect crystal, for its lattice, in the DFT code (1 atoms): 4 s on 16 vCPUs (AMD EPYC).", "RPBE single point, with a search for lower electronic states, in the DFT code, 2 runs (128 atoms): 100 to 253 s each on 16 vCPUs (AMD EPYC).", "r²SCAN single point, with a search for lower electronic states, in the DFT code (146 atoms): 43 s on one H200.", "r²SCAN single point, with a search for lower electronic states, in the DFT code, 10 runs (146 to 147 atoms): 41 to 93 s each on one H100.", "PBEsol single point, with a search for lower electronic states, in the DFT code, 2 runs (146 atoms): 21 to 32 s each on one H200.", "RPBE single point, with a search for lower electronic states, in the DFT code, 3 runs (146 to 147 atoms): 27 to 28 s each on one H100.", "RPBE single point, with a search for lower electronic states, in the DFT code, 2 runs (146 atoms): 25 to 26 s each on one H200.", "r²SCAN relaxation (146 atoms): 13 s on one H200.", "r²SCAN relaxation, 5 runs (146 to 147 atoms): 15 to 26 s each on one H100."]}